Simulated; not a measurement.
{"formula": "Fr2LiNbS4", "space_group": "P-1", "property": "orbital make-up of the electronic states", "method": {"name": "r²SCAN+rVV10, with Löwdin's projections of the states", "program": "our DFT code", "known_error": "In our tests on 61 crystals, our DFT code and VASP agreed within 0.05 eV on a centre and 1 point on a share nine times in ten, but another choice of orbitals often changes a share by 10 to 60% of itself, and typically moves a centre by 0.1 eV, or by 0.3 for an early metal's d and 0.7 for a metal's p."}, "notes": ["Our DFT code projects the states on free atoms' orbitals, made orthogonal by Löwdin's method, and our own script averages over energy, so counts and shares are approximate.", "A shell's centre is the mean energy of the middle 80% of its filled states, over all its element's atoms, and its marks are the means around their 10% and 90% points. Its count includes its share of the bonds, so a formally empty shell has one too.", "Energies are from the valence-band top, and states are counted down to −17 eV. A shell may have gaps between its marks, so its centre is a mean and needn't be a level. Weight in a distant band can pull a mark far out, and the centre too.", "The shares of the highest filled and the lowest empty state are means over any states that are degenerate with them. Those within 0.3 eV can differ, since a flatter band nearby can outweigh that state.", "The rest of the states lies in shells that aren't named, such as most elements' outer s, or in no orbital, as between the atoms. Most metals' empty p shells aren't projected on, so their neighbours' counts and shares take in part of that weight.", "The values leave out spin–orbit coupling.", "The remaining notes are on the crystal's structure and ground state.", "Nearly all the compounds of Fr from which the hull is built are copies of like elements' compounds, so a missing competing phase is likelier than usual.", "The gap in r²SCAN+rVV10 is typically 20 to 30% too narrow, by our tests."], "structure": {"cell": {"a": 6.976, "b": 7.358, "c": 9.909, "alpha": 97.36, "beta": 92.23, "gamma": 90.68}, "sites": [["Fr", "2i", 0.1299, 0.1933, 0.159], ["Fr", "2i", 0.3048, 0.7579, 0.506], ["Li", "2i", 0.4006, 0.6703, 0.0734], ["Nb", "2i", 0.2182, 0.2994, 0.7527], ["S", "2i", 0.0817, 0.693, 0.1647], ["S", "2i", 0.1958, 0.2592, 0.5224], ["S", "2i", 0.3859, 0.0684, 0.83], ["S", "2i", 0.3943, 0.5619, 0.8266]], "relaxed_in": "r²SCAN+rVV10", "starting_structure": "a guess, made by putting other elements into another crystal's structure, with its cell estimated from like compounds, by learned potentials and a fit to DFT's volumes"}, "values": {"filled_shells": {"Nb 4d": {"electrons_per_atom": 3.9, "centre_eV": null, "lower_mark_eV": null, "upper_mark_eV": -1.6}, "S 3p": {"electrons_per_atom": 4.8, "centre_eV": -1.33, "lower_mark_eV": -2.5, "upper_mark_eV": -0.2}}, "shares_within_0.3_eV_of_the_valence_band_top_percent": {"S 3p": 96, "the rest": 3}, "shares_within_0.3_eV_of_the_conduction_band_bottom_percent": {"Nb 4d": 59, "S 3p": 27, "the rest": 14}, "shares_of_the_highest_filled_state_percent": {"S 3p": 98, "the rest": 2}, "shares_of_the_lowest_empty_state_percent": {"Nb 4d": 60, "S 3p": 20, "the rest": 20}}, "ground_state": {"method": "r²SCAN+rVV10", "program": "our DFT code", "energy_above_hull_meV_per_atom": 0, "magnetic_order": "none"}, "notes_on_the_results": {"notes": ["Part of Nb 4d lies far down, among the s bands, which pull its lower mark down to −7.9 eV, and can pull its centre too, which comes out at −2.33 eV, so neither is given as a value."]}, "run_times": {"this_property": ["Our DFT code, r²SCAN+rVV10 single point with density of states (16 atoms, 48 k-points, 384-point k-mesh for the density of states): 2.4 min on 16 vCPUs (Intel Xeon)."]}}